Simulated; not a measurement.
{"series": "Adsorption of CF3COOH on metals with adsorbed O", "what_changes": "the metal, with its usual cover of O", "about": "These values are gathered from the members' own records, and the series may have further members that aren't given here. A pair of members is compared in the methods that have both. The methods disagree on it if two put it in opposite orders, each by more than any stated margin, and it's otherwise too close to tell if one is within that margin. Signs are counted likewise. A percentage is null where the mean size is within the margin. Agreement between methods doesn't show that they're right.", "quantities": [{"quantity": "adsorption energy, in eV", "methods_and_checks": ["Plane-wave PAW DFT, with one adsorbate in a periodic slab's cell. A learned potential proposed the poses, r²SCAN+rVV10 relaxed the best, and the other functionals took its lowest structure, which they relaxed again on metals and left as it was elsewhere, so another form may be lower in them. Each value is for the lowest structure found in which the adsorbate stays whole, counted from the clean slab and the free adsorbate, and is negative for binding. A member that reacted in every start, or in effect in its lowest structure, is missing. Reactions weren't searched for and no barrier was calculated, so a member with no remark on a lower product may be only metastable too. Members can also differ in their cell, as each one's coverage shows, and unlike surfaces in their slab's thickness and in how fully they're ended."], "members": [{"member": "Mo(110), with half a layer of O in threefold hollows (2×1)", "note": "0.9 per nm²; O bonded to the surface's Mo at 2.26 Å, hydrogen-bonded; the search also met a lower product of a reaction, at -1.67 eV in r²SCAN+rVV10; its class is unchecked against measurements", "r²SCAN+rVV10": -1.19, "rev-vdW-DF2": -0.99, "vdW-DF2": -0.73}, {"member": "Ru(0001), with a quarter layer of O in hcp hollows (2×2)", "note": "1.0 per nm²; O bonded to the surface's Ru at 2.15 Å, hydrogen-bonded; its class is unchecked against measurements", "r²SCAN+rVV10": -1.31, "rev-vdW-DF2": -1.1, "vdW-DF2": -0.91}, {"member": "W(110), with half a layer of O in threefold hollows (2×1)", "note": "0.9 per nm²; C bonded to the surface's W at 2.21 Å; its class is unchecked against measurements", "r²SCAN+rVV10": -1.52, "rev-vdW-DF2": -1.2, "vdW-DF2": -0.61}, {"member": "Ir(111), with a quarter layer of O in fcc hollows (2×2)", "note": "1.0 per nm²; C bonded to the surface's O at 1.32 Å, with 2 Ir–O bonds of the slab opened; the search also met a lower product of a reaction, at -1.54 eV in r²SCAN+rVV10; its class is unchecked against measurements; its own record has a doubt", "r²SCAN+rVV10": -1.2}], "agreement": {"margin": 0.05, "all methods": {"on_each_member's_sign": {"agree": 3, "disagree": 0}, "on_each_pair's_order": {"agree": 1, "disagree": 2}}, "rev-vdW-DF2 against r²SCAN+rVV10": {"on_each_member's_sign": {"agree": 3, "disagree": 0}, "on_each_pair's_order": {"agree": 3, "disagree": 0}, "mean_difference": 0.243, "mean_absolute_difference_as_percent_of_the_mean_size": 18.2, "mean_absolute_difference_in_changes_between_members_as_percent_of_their_mean_size": 36.4}, "vdW-DF2 against r²SCAN+rVV10": {"on_each_member's_sign": {"agree": 3, "disagree": 0}, "on_each_pair's_order": {"agree": 1, "disagree": 2}, "mean_difference": 0.59, "mean_absolute_difference_as_percent_of_the_mean_size": 44.0, "mean_absolute_difference_in_changes_between_members_as_percent_of_their_mean_size": 154.5}}}]}